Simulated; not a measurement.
{"series": "Wet etching by H₃O⁺ (hydrolysis), with 3 further water molecules: Si–OSiH₃, with OSiH₃ or CH₃ on the centre", "what_changes": "the number of CH₃ groups on the centre", "about": "These values are gathered from the members' own records, and the series may have further members that aren't given here. A pair of members is compared in the methods that have both. The methods disagree on it if two put it in opposite orders, each by more than any stated margin, and it's otherwise too close to tell if one is within that margin. Signs are counted likewise. A percentage is null where the mean size is within the margin. Agreement between methods doesn't show that they're right.", "quantities": [{"quantity": "the free-energy barrier at 25 °C, in kJ/mol, as the largest rise from the separate reactants, their complex or an intermediate", "methods_and_checks": ["Each cluster is a free molecule, whose name gives the bond that breaks after a dash, or as atoms 1 and 2 of its SMILES, and one step's rate isn't a film's etch rate. The functionals' values are def2-TZVPD single points by PySCF 2.15.1, in SMD water unless another continuum is named, on B3LYP-D4's structures, which a learned potential proposed, and with B3LYP-D4's vibrations. Any CCSD(T) is Psi4 1.11's DLPNO, with MP2's correction to the basis limit and ωB97M-V's solvation. The separate reactants are the cluster alone, and the etchant with its waters, each at 1 mol/L but for water, which is pure. Every method's barrier is along the path whose top is the lowest found by ωB97M-V, though it may start from a minimum beside that path, and every method's highest free energy is on that same path, which needn't be the lowest by the other methods. These calculations missed their check against measurements. ωB97M-V's barriers are 13 kJ/mol (17%) off on average for molecules in water, and order 49 of 53 clearly different pairs rightly, but its differences are about as far off as the measured ones are large. Against films' etch rates it's 27 kJ/mol (30%) off for Si, Ge and their compounds, and 44 (54%) too low for metals' oxides. It orders only 24 of 35 clear pairs of films rightly, and wrongly makes nitride faster than silica in dilute HF, and Ge slower than Si in H₂O₂.", "H₃O⁺ has to stay beside the bond, and one of its own few waters attacks, so its barrier is probably higher than in a bath. ", "Water's own path also runs in such a bath, so a barrier above water's doesn't mean that this etchant slows the step."], "members": [{"member": "Si(OSiH₃)₃–OSiH₃", "note": "Associative. Its record lists a doubt.", "PBE0-D3(BJ)": 100.8, "r²SCAN-D4": 98.8, "LC-ωPBE-D3(BJ)": 97.9, "ωB97M-V in C-PCM": 109.3}, {"member": "Si(OSiH₃)₂(CH₃)–OSiH₃", "note": "Associative.", "PBE0-D3(BJ)": 96.9, "r²SCAN-D4": 95.1, "LC-ωPBE-D3(BJ)": 94.9, "CCSD(T)": 105.0, "ωB97M-V in C-PCM": 99.9}, {"member": "Si(OSiH₃)(CH₃)₂–OSiH₃", "note": "Associative.", "PBE0-D3(BJ)": 90.5, "r²SCAN-D4": 90.4, "LC-ωPBE-D3(BJ)": 88.2, "ωB97M-V in C-PCM": 90.3}, {"member": "Si(CH₃)₃–OSiH₃", "note": "Direct.", "PBE0-D3(BJ)": 98.8, "r²SCAN-D4": 101.2, "LC-ωPBE-D3(BJ)": 96.4, "CCSD(T)": 99.5, "ωB97M-V in C-PCM": 98.4}]}, {"quantity": "the path's highest free energy above the separate reactants at 25 °C, in kJ/mol", "methods_and_checks": ["Each cluster is a free molecule, whose name gives the bond that breaks after a dash, or as atoms 1 and 2 of its SMILES, and one step's rate isn't a film's etch rate. The functionals' values are def2-TZVPD single points by PySCF 2.15.1, in SMD water unless another continuum is named, on B3LYP-D4's structures, which a learned potential proposed, and with B3LYP-D4's vibrations. Any CCSD(T) is Psi4 1.11's DLPNO, with MP2's correction to the basis limit and ωB97M-V's solvation. The separate reactants are the cluster alone, and the etchant with its waters, each at 1 mol/L but for water, which is pure. Every method's barrier is along the path whose top is the lowest found by ωB97M-V, though it may start from a minimum beside that path, and every method's highest free energy is on that same path, which needn't be the lowest by the other methods. These calculations missed their check against measurements. ωB97M-V's barriers are 13 kJ/mol (17%) off on average for molecules in water, and order 49 of 53 clearly different pairs rightly, but its differences are about as far off as the measured ones are large. Against films' etch rates it's 27 kJ/mol (30%) off for Si, Ge and their compounds, and 44 (54%) too low for metals' oxides. It orders only 24 of 35 clear pairs of films rightly, and wrongly makes nitride faster than silica in dilute HF, and Ge slower than Si in H₂O₂.", "H₃O⁺ has to stay beside the bond, and one of its own few waters attacks, so its barrier is probably higher than in a bath. ", "Water's own path also runs in such a bath, so a barrier above water's doesn't mean that this etchant slows the step."], "members": [{"member": "Si(OSiH₃)₃–OSiH₃", "PBE0-D3(BJ)": 100.8, "r²SCAN-D4": 98.8, "LC-ωPBE-D3(BJ)": 97.9, "ωB97M-V in C-PCM": 109.3}, {"member": "Si(OSiH₃)₂(CH₃)–OSiH₃", "PBE0-D3(BJ)": 96.9, "r²SCAN-D4": 95.1, "LC-ωPBE-D3(BJ)": 94.9, "CCSD(T)": 105.0, "ωB97M-V in C-PCM": 99.9}, {"member": "Si(OSiH₃)(CH₃)₂–OSiH₃", "PBE0-D3(BJ)": 90.5, "r²SCAN-D4": 90.4, "LC-ωPBE-D3(BJ)": 88.2, "ωB97M-V in C-PCM": 90.3}, {"member": "Si(CH₃)₃–OSiH₃", "PBE0-D3(BJ)": 98.8, "r²SCAN-D4": 101.2, "LC-ωPBE-D3(BJ)": 96.4, "CCSD(T)": 99.5, "ωB97M-V in C-PCM": 98.4}]}]}